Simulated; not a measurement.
{"material": "F-43m AlAs(110) on Fm-3m CaO(100)", "family": "junctions of semiconductors and insulators", "design": {"substrate": "CaO", "film": "AlAs", "fit": 1}, "method": "One abrupt interface between two stoichiometric slabs in vacuum, at 0 K, with the film strained to the substrate. Indices are on the axes of each space group's standard setting. Each crystal was relaxed beforehand in r²SCAN+rVV10 in VASP. The learned potential PET-MAD ranked its faces and endings, and with D3 chose the arrangement, and but for magnetic metals and some other magnets set the film's thinning and inner displacements and each slab's far face, which DFT holds as they are. r²SCAN+rVV10 in our DFT code (PAW, 480 eV, dipole correction) relaxed up to 6 Å on each side of the interface, and the same atoms of each slab alone, for up to three pairs of endings. The values are those of the pair with the highest work of separation less the cost of its two cuts, which is the potential's less what the bare slabs gain in DFT. Band edges are those of the unstrained bulk crystals in HSE06, plus any spin–orbit shift from r²SCAN in VASP, lined up by the atoms' potentials in each slab's middle, and followed to the interface along any field there.", "check_against_measurements": {"summary": "The valence offsets were compared with published measurements on 103 pairs, whatever face was measured, and the conduction offsets on 40, many of them derived from measured gaps. They were 0.91 and 0.93 eV off (root mean square). Half of the valence offsets were within 0.38 eV, but 19 missed by over 1 eV, and the worst by 3.9 eV. Sorted afterwards, those with a face that is said to be made neutral by a partly filled plane, or with a warning of a field, did no better than predicting no change, and those with a gap of over 6 eV were about 1.2 eV off. The work and the dipole are unchecked. About a fifth of the library was added after this comparison: most of its magnets, ordered alloys and semimetals, every crystal of over 24 atoms, and those with Pr, Nd or a noble gas.", "properties": {"valence offset": {"bar": "missed, with a mean error in a change of 0.92 eV, against a bar of 0.35 and 1.76 for predicting no change", "least_change_taken_as_resolved": "0.95 eV"}, "conduction offset": {"bar": "missed, with a mean error in a change of 0.70 eV, against a bar of 0.35 and 1.42 for predicting no change", "least_change_taken_as_resolved": "0.95 eV"}}}, "known_limit": "Our DFT code often warns that a k-mesh, which is shifted off Γ, lacks the crystal's symmetry. For 107 bulk crystals with that warning, the HSE06 gaps were within 0.1 eV of VASP's. Its effect on the slabs is untested.", "warnings": ["Nothing tests how far the two crystals would react in time, or whether this interface could be grown. Other faces, endings or oxygen contents can give very different values."], "substrate": {"formula": "CaO", "space_group": "Fm-3m", "lattice_lengths_A": [4.793, 4.793, 4.793], "face": "(100)", "cells_in_the_ending": 1, "outer_planes_before_relaxing": "CaO, CaO at 2.4 Å", "on_the_relaxed_bare_face": "each element's outermost atom lies at a depth of 0.0 Å for Ca and 0.0 Å for O", "hse06_gap_eV": 5.31, "r2scan_rvv10_gap_without_spin_orbit_coupling_eV": 4.16, "spin_orbit_coupling_included": false, "bare_ionisation_energy_eV": 5.2, "bare_electron_affinity_eV": -0.12}, "film": {"formula": "AlAs", "space_group": "F-43m", "lattice_lengths_A": [5.667, 5.667, 5.667], "face": "(110)", "cells_in_the_ending": 1, "outer_planes_before_relaxing": "AlAs, AlAs at 2.0 Å", "on_the_relaxed_bare_face": "each element's outermost atom lies at a depth of 0.0 Å for As and 0.7 Å for Al", "note": "The lattice lengths are the unstrained crystal's, and the bare levels the strained film's.", "hse06_gap_eV": 1.98, "r2scan_rvv10_gap_without_spin_orbit_coupling_eV": 1.76, "spin_orbit_coupling_included": true, "bare_ionisation_energy_eV": 5.77, "bare_electron_affinity_eV": 3.79}, "fit": "3 cells of AlAs(110) on 6 of CaO(100), with [1-1-2] along [011], in 68.9 Å² and 150 atoms; the film is strained by +3.6% and −2.3% in the plane and +0.0% along its normal", "values": {"valence_offset_eV": 2.36, "conduction_offset_eV": -0.97, "work_of_separation_J_per_m2": 0.75, "shortest_distance_across_A": 1.83, "interface_dipole_eV": 2.94, "alignment": "straddling (type I), with the lower conduction edge in AlAs and the higher valence edge in AlAs"}, "standard_errors": {}, "definitions": {"valence_offset_eV": "The film's valence edge less the substrate's.", "conduction_offset_eV": "The film's conduction edge less the substrate's.", "work_of_separation_J_per_m2": "The energy to part the interface into two relaxed slabs, with the film still strained.", "shortest_distance_across_A": "The shortest distance between an atom of the substrate and one of the film.", "interface_dipole_eV": "How far joining raises the film's levels against the substrate's, from where a common vacuum level puts them."}, "search": ["the learned potential PET-MAD, with D3's dispersion, relaxed 32 placings, and has a work of separation of 0.78 J/m² for this one", "CaO ends, before relaxing and in one cell of its face, in CaO, CaO at 2.4 Å", "AlAs ends, before relaxing and in one cell of its face, in AlAs, AlAs at 2.0 Å"], "other_endings": [], "bonding": "shortest distance across 1.83 Å (Al–O, the film's atom first); contacts within 1.17 times their covalent radii and 0.7 Å of both atoms' shortest: Al–O 2.9 per nm² at 1.83–1.84 Å, As–Ca 5.8 per nm² at 2.90–3.17 Å", "structure": {"cell_A": [[6.778, 0.0, 0.0], [0.0, 10.168, 0.0], [0.0, 0.0, 50.4]], "symbols": "Ca O Ca O Ca O Ca O Ca O Ca O Ca O Ca O Ca O Ca O Ca O Ca O Ca O Ca O Ca O Ca O Ca O Ca O Ca O Ca O Ca O Ca O Ca O Ca O Ca O Ca O Ca O Ca O Ca O Ca O Ca O Ca O Ca O Ca O Ca O Ca O Ca O Ca O Ca O Ca O Ca O Ca O Ca O Ca O Ca O Ca O Ca O Ca O Al As Al As Al As Al As Al As Al As Al As Al As Al As Al As Al As Al As Al As Al As Al As Al As Al As Al As Al As Al As Al As Al As Al As Al As Al As Al As Al As", "substrate_atoms": 96, "positions_from_the_learned_potential_A": [[1.7, 1.69, 7.4], [6.78, 10.16, 7.43], [0.0, 10.17, 9.76], [1.69, 1.69, 9.77], [1.69, 1.69, 12.16], [0.0, -0.0, 12.16], [0.0, -0.0, 14.55], [1.69, 1.69, 14.55], [1.69, 1.69, 16.95], [0.0, -0.0, 16.95], [0.0, -0.0, 19.35], [1.69, 1.69, 19.35], [1.7, 1.7, 21.72], [0.04, 10.13, 21.75], [6.66, 0.04, 24.13], [1.79, 1.69, 23.93], [1.7, 5.08, 7.4], [6.78, 3.39, 7.43], [0.0, 3.39, 9.76], [1.69, 5.08, 9.77], [1.69, 5.08, 12.16], [0.0, 3.39, 12.16], [0.0, 3.39, 14.55], [1.69, 5.08, 14.55], [1.69, 5.08, 16.95], [0.0, 3.39, 16.95], [0.0, 3.39, 19.35], [1.69, 5.08, 19.35], [1.7, 5.09, 21.77], [6.74, 3.42, 21.78], [0.18, 3.28, 24.34], [1.7, 5.19, 23.98], [1.7, 8.47, 7.4], [6.78, 6.78, 7.43], [0.0, 6.78, 9.76], [1.69, 8.47, 9.77], [1.69, 8.47, 12.16], [0.0, 6.78, 12.16], [0.0, 6.78, 14.55], [1.69, 8.47, 14.55], [1.69, 8.47, 16.95], [0.0, 6.78, 16.95], [0.0, 6.78, 19.35], [1.69, 8.47, 19.35], [1.7, 8.46, 21.65], [6.77, 6.79, 21.79], [6.74, 6.73, 24.2], [1.54, 8.36, 24.95], [5.08, 1.69, 7.4], [3.39, 10.16, 7.43], [3.39, 10.17, 9.76], [5.08, 1.69, 9.77], [5.08, 1.69, 12.16], [3.39, 10.17, 12.16], [3.39, -0.0, 14.55], [5.08, 1.69, 14.55], [5.08, 1.69, 16.95], [3.39, 10.17, 16.95], [3.39, -0.0, 19.35], [5.08, 1.69, 19.35], [5.09, 1.71, 21.75], [3.33, 10.14, 21.75], [3.42, 0.06, 24.22], [5.06, 1.69, 24.03], [5.08, 5.08, 7.4], [3.39, 3.39, 7.43], [3.39, 3.39, 9.76], [5.08, 5.08, 9.77], [5.08, 5.08, 12.16], [3.39, 3.39, 12.16], [3.39, 3.39, 14.55], [5.08, 5.08, 14.55], [5.08, 5.08, 16.95], [3.39, 3.39, 16.95], [3.39, 3.39, 19.35], [5.08, 5.08, 19.35], [5.1, 5.09, 21.68], [3.45, 3.44, 21.75], [3.41, 3.35, 24.13], [5.29, 4.95, 24.81], [5.08, 8.47, 7.4], [3.39, 6.78, 7.43], [3.39, 6.78, 9.76], [5.08, 8.47, 9.77], [5.08, 8.47, 12.16], [3.39, 6.78, 12.16], [3.39, 6.78, 14.55], [5.08, 8.47, 14.55], [5.08, 8.47, 16.95], [3.39, 6.78, 16.95], [3.39, 6.78, 19.35], [5.08, 8.47, 19.35], [5.05, 8.47, 21.73], [3.38, 6.78, 21.79], [3.34, 6.84, 24.43], [4.99, 8.52, 23.91], [2.71, 1.9, 42.32], [0.64, 0.85, 43.0], [6.46, 1.64, 40.88], [4.18, 0.76, 40.78], [3.05, 1.67, 38.77], [0.77, 0.79, 38.81], [6.45, 1.66, 36.79], [4.18, 0.77, 36.79], [3.06, 1.66, 34.79], [0.79, 0.77, 34.79], [6.45, 1.66, 32.79], [4.18, 0.77, 32.79], [3.06, 1.67, 30.83], [0.79, 0.77, 30.81], [6.44, 1.7, 28.84], [4.23, 0.68, 28.88], [2.75, 1.89, 27.47], [0.7, 0.86, 26.83], [4.97, 5.29, 42.32], [2.9, 4.24, 43.0], [1.94, 5.03, 40.88], [6.44, 4.15, 40.78], [5.31, 5.06, 38.77], [3.03, 4.18, 38.81], [1.93, 5.05, 36.79], [6.44, 4.16, 36.79], [5.32, 5.05, 34.79], [3.05, 4.16, 34.79], [1.93, 5.05, 32.79], [6.44, 4.16, 32.79], [5.31, 5.03, 30.75], [3.01, 4.17, 30.79], [1.83, 5.08, 28.83], [6.35, 4.18, 28.66], [5.11, 5.14, 26.63], [2.85, 4.18, 26.85], [0.45, 8.68, 42.32], [5.16, 7.63, 43.0], [4.2, 8.42, 40.88], [1.92, 7.54, 40.78], [0.79, 8.45, 38.77], [5.29, 7.57, 38.81], [4.19, 8.44, 36.79], [1.92, 7.55, 36.79], [0.8, 8.44, 34.79], [5.31, 7.55, 34.79], [4.19, 8.44, 32.79], [1.92, 7.55, 32.79], [0.83, 8.43, 30.74], [5.34, 7.53, 30.83], [4.28, 8.33, 28.8], [1.96, 7.56, 28.71], [0.92, 8.54, 26.67], [5.34, 7.59, 26.79]], "relaxed_positions_A": [[1.7, 1.69, 7.4], [6.78, 10.16, 7.43], [0.0, 10.17, 9.76], [1.69, 1.69, 9.77], [1.69, 1.69, 12.16], [0.0, 0.0, 12.16], [0.0, 0.0, 14.55], [1.69, 1.69, 14.55], [1.69, 1.69, 16.95], [0.0, 0.0, 16.95], [0.0, 0.0, 19.35], [1.69, 1.69, 19.35], [1.7, 1.7, 21.72], [0.04, 10.13, 21.75], [6.66, 0.04, 24.13], [1.8, 1.69, 23.93], [1.7, 5.08, 7.4], [6.78, 3.39, 7.43], [0.0, 3.39, 9.76], [1.69, 5.08, 9.77], [1.69, 5.08, 12.16], [0.0, 3.39, 12.16], [0.0, 3.39, 14.55], [1.69, 5.08, 14.55], [1.69, 5.08, 16.95], [0.0, 3.39, 16.95], [0.0, 3.39, 19.35], [1.69, 5.08, 19.35], [1.7, 5.09, 21.77], [6.75, 3.42, 21.76], [0.18, 3.28, 24.37], [1.7, 5.19, 23.98], [1.7, 8.47, 7.4], [6.78, 6.78, 7.43], [0.0, 6.78, 9.76], [1.69, 8.47, 9.77], [1.69, 8.47, 12.16], [0.0, 6.78, 12.16], [0.0, 6.78, 14.55], [1.69, 8.47, 14.55], [1.69, 8.47, 16.95], [0.0, 6.78, 16.95], [0.0, 6.78, 19.35], [1.69, 8.47, 19.35], [1.7, 8.46, 21.66], [6.77, 6.79, 21.78], [6.74, 6.73, 24.21], [1.53, 8.36, 24.97], [5.08, 1.69, 7.4], [3.39, 10.16, 7.43], [3.39, 10.17, 9.76], [5.08, 1.69, 9.77], [5.08, 1.69, 12.16], [3.39, 10.17, 12.16], [3.39, 0.0, 14.55], [5.08, 1.69, 14.55], [5.08, 1.69, 16.95], [3.39, 10.17, 16.95], [3.39, 0.0, 19.35], [5.08, 1.69, 19.35], [5.09, 1.71, 21.75], [3.33, 10.14, 21.73], [3.42, 0.07, 24.22], [5.07, 1.69, 24.03], [5.08, 5.08, 7.4], [3.39, 3.39, 7.43], [3.39, 3.39, 9.76], [5.08, 5.08, 9.77], [5.08, 5.08, 12.16], [3.39, 3.39, 12.16], [3.39, 3.39, 14.55], [5.08, 5.08, 14.55], [5.08, 5.08, 16.95], [3.39, 3.39, 16.95], [3.39, 3.39, 19.35], [5.08, 5.08, 19.35], [5.1, 5.08, 21.68], [3.45, 3.43, 21.74], [3.42, 3.35, 24.13], [5.29, 4.95, 24.82], [5.08, 8.47, 7.4], [3.39, 6.78, 7.43], [3.39, 6.78, 9.76], [5.08, 8.47, 9.77], [5.08, 8.47, 12.16], [3.39, 6.78, 12.16], [3.39, 6.78, 14.55], [5.08, 8.47, 14.55], [5.08, 8.47, 16.95], [3.39, 6.78, 16.95], [3.39, 6.78, 19.35], [5.08, 8.47, 19.35], [5.05, 8.47, 21.73], [3.38, 6.78, 21.76], [3.34, 6.84, 24.45], [4.99, 8.52, 23.9], [2.7, 1.9, 42.35], [0.64, 0.85, 43.03], [6.45, 1.64, 40.91], [4.18, 0.76, 40.8], [3.05, 1.67, 38.8], [0.76, 0.79, 38.84], [6.45, 1.66, 36.82], [4.17, 0.77, 36.82], [3.06, 1.66, 34.82], [0.78, 0.77, 34.82], [6.45, 1.66, 32.81], [4.17, 0.77, 32.81], [3.05, 1.67, 30.85], [0.78, 0.77, 30.83], [6.44, 1.69, 28.86], [4.23, 0.68, 28.89], [2.74, 1.89, 27.47], [0.7, 0.85, 26.84], [4.96, 5.29, 42.35], [2.9, 4.24, 43.03], [1.93, 5.03, 40.91], [6.44, 4.14, 40.8], [5.31, 5.06, 38.8], [3.02, 4.18, 38.84], [1.93, 5.04, 36.82], [6.43, 4.16, 36.82], [5.32, 5.04, 34.82], [3.04, 4.16, 34.82], [1.93, 5.04, 32.81], [6.43, 4.16, 32.81], [5.31, 5.02, 30.76], [3.01, 4.17, 30.81], [1.83, 5.07, 28.85], [6.34, 4.18, 28.66], [5.1, 5.15, 26.64], [2.84, 4.19, 26.85], [0.44, 8.68, 42.35], [5.16, 7.63, 43.03], [4.19, 8.42, 40.91], [1.92, 7.53, 40.8], [0.79, 8.45, 38.8], [5.28, 7.56, 38.84], [4.19, 8.43, 36.82], [1.91, 7.55, 36.82], [0.8, 8.43, 34.82], [5.3, 7.55, 34.82], [4.19, 8.43, 32.81], [1.91, 7.55, 32.81], [0.83, 8.43, 30.77], [5.34, 7.52, 30.85], [4.27, 8.32, 28.82], [1.95, 7.56, 28.72], [0.91, 8.54, 26.68], [5.33, 7.6, 26.8]], "largest_force_eV_per_A": 0.058}, "run_times": ["structure search with the learned potential PET-MAD and D3 (150 atoms): 155 s on 16 vCPUs (Intel Xeon).", "r²SCAN+rVV10 potentials and edges of a bulk crystal in our DFT code, 2 runs (2 atoms): 4 s each on 16 vCPUs (AMD EPYC).", "HSE06 band edges of a bulk crystal in our DFT code, 2 runs (2 atoms): 6 to 9 s each on 16 vCPUs (AMD EPYC).", "r²SCAN+rVV10 relaxation of a slab in our DFT code, 3 runs (54 to 150 atoms): 24 to 368 s each on 16 vCPUs (AMD EPYC).", "r²SCAN+rVV10 single point of a slab in our DFT code, 3 runs (54 to 150 atoms): 19 to 178 s each on 16 vCPUs (AMD EPYC)."]}